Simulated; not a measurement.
{"material": "I4₁/amd TiO₂(101) on Cmce P(010)", "family": "junctions of semiconductors and insulators", "design": {"substrate": "P", "film": "TiO2 I4_1/amd", "fit": 1}, "method": "One abrupt interface between two stoichiometric slabs in vacuum, at 0 K, with the film strained to the substrate. Indices are on the axes of each space group's standard setting. Each crystal was relaxed beforehand in r²SCAN+rVV10 in VASP. The learned potential PET-MAD ranked its faces and endings, and with D3 chose the arrangement, and but for magnetic metals and some other magnets set the film's thinning and inner displacements and each slab's far face, which DFT holds as they are. r²SCAN+rVV10 in our DFT code (PAW, 480 eV, dipole correction) relaxed up to 6 Å on each side of the interface, and the same atoms of each slab alone, for up to three pairs of endings. The values are those of the pair with the highest work of separation less the cost of its two cuts, which is the potential's less what the bare slabs gain in DFT. Band edges are those of the unstrained bulk crystals in HSE06, plus any spin–orbit shift from r²SCAN in VASP, lined up by the atoms' potentials in each slab's middle, and followed to the interface along any field there.", "check_against_measurements": {"summary": "The valence offsets were compared with published measurements on 103 pairs, whatever face was measured, and the conduction offsets on 40, many of them derived from measured gaps. They were 0.91 and 0.93 eV off (root mean square). Half of the valence offsets were within 0.38 eV, but 19 missed by over 1 eV, and the worst by 3.9 eV. Sorted afterwards, those with a face that is said to be made neutral by a partly filled plane, or with a warning of a field, did no better than predicting no change, and those with a gap of over 6 eV were about 1.2 eV off. The work and the dipole are unchecked. About a fifth of the library was added after this comparison: most of its magnets, ordered alloys and semimetals, every crystal of over 24 atoms, and those with Pr, Nd or a noble gas.", "properties": {"valence offset": {"bar": "missed, with a mean error in a change of 0.92 eV, against a bar of 0.35 and 1.76 for predicting no change", "least_change_taken_as_resolved": "0.95 eV"}, "conduction offset": {"bar": "missed, with a mean error in a change of 0.70 eV, against a bar of 0.35 and 1.42 for predicting no change", "least_change_taken_as_resolved": "0.95 eV"}}}, "known_limit": "Our DFT code often warns that a k-mesh, which is shifted off Γ, lacks the crystal's symmetry. For 107 bulk crystals with that warning, the HSE06 gaps were within 0.1 eV of VASP's. Its effect on the slabs is untested.", "warnings": ["Nothing tests how far the two crystals would react in time, or whether this interface could be grown. Other faces, endings or oxygen contents can give very different values."], "caution": "Some of these results are doubtful; see the notes after them.", "substrate": {"formula": "P", "space_group": "Cmce", "lattice_lengths_A": [3.287, 10.659, 4.484], "face": "(010)", "cells_in_the_ending": 1, "outer_planes_before_relaxing": "P₂, P₂ at 2.1 Å", "hse06_gap_eV": 0.39, "r2scan_rvv10_gap_without_spin_orbit_coupling_eV": 0.01, "spin_orbit_coupling_included": false, "bare_ionisation_energy_eV": 4.66, "bare_electron_affinity_eV": 4.26}, "film": {"formula": "TiO2", "space_group": "I4_1/amd", "lattice_lengths_A": [3.785, 3.785, 9.516], "face": "(101)", "cells_in_the_ending": 1, "outer_planes_before_relaxing": "O, TiO at 0.8 Å, TiO at 1.5 Å, O at 2.3 Å", "on_the_relaxed_bare_face": "each element's outermost atom lies at a depth of 0.0 Å for O and 0.8 Å for Ti", "note": "The lattice lengths are the unstrained crystal's, and the bare levels the strained film's.", "hse06_gap_eV": 3.59, "r2scan_rvv10_gap_without_spin_orbit_coupling_eV": 2.48, "spin_orbit_coupling_included": false, "bare_ionisation_energy_eV": 8.56, "bare_electron_affinity_eV": 4.97}, "fit": "3 cells of TiO₂(101) on 4 of P(010), with [1-1-1] along [10-1], in 59.0 Å² and 188 atoms; the film is strained by +4.1% and −2.6% in the plane and −0.5% along its normal", "values": {"valence_offset_eV": -3.41, "conduction_offset_eV": -0.21, "work_of_separation_J_per_m2": 0.33, "shortest_distance_across_A": 2.98, "interface_dipole_eV": 0.49, "alignment": "staggered (type II), with the lower conduction edge in TiO₂ and the higher valence edge in P"}, "standard_errors": {"valence_offset_eV": 0.2, "conduction_offset_eV": 0.2, "interface_dipole_eV": 0.2}, "definitions": {"valence_offset_eV": "The film's valence edge less the substrate's.", "conduction_offset_eV": "The film's conduction edge less the substrate's.", "work_of_separation_J_per_m2": "The energy to part the interface into two relaxed slabs, with the film still strained.", "shortest_distance_across_A": "The shortest distance between an atom of the substrate and one of the film.", "interface_dipole_eV": "How far joining raises the film's levels against the substrate's, from where a common vacuum level puts them.", "standard_errors": "Rough allowances for tied endings, a field in a slab, charge in r²SCAN's bands or a semimetal's gap on the k-mesh. They aren't statistical, and leave out the method's own error."}, "search": ["the learned potential PET-MAD, with D3's dispersion, relaxed 32 placings, and has a work of separation of 0.38 J/m² for this one", "P ends, before relaxing and in one cell of its face, in P₂, P₂ at 2.1 Å", "TiO₂ ends, before relaxing and in one cell of its face, in O, TiO at 0.8 Å, TiO at 1.5 Å, O at 2.3 Å"], "other_endings": [], "bonding": "shortest distance across 2.98 Å (O–P, the film's atom first); contacts within 1.17 times their covalent radii and 0.7 Å of both atoms' shortest: none", "structure": {"cell_A": [[3.287, 4.484, 0.0], [-9.861, 4.484, 0.0], [0.0, 0.0, 60.48]], "symbols": "P P P P P P P P P P P P P P P P P P P P P P P P P P P P P P P P P P P P P P P P P P P P P P P P P P P P P P P P P P P P P P P P P P P P P P P P P P P P P P P P O Ti O O Ti O O Ti O O Ti O O Ti O O Ti O O Ti O O Ti O O Ti O O Ti O O Ti O O Ti O O Ti O O Ti O O Ti O O Ti O O Ti O O Ti O O Ti O O Ti O O Ti O O Ti O O Ti O O Ti O O Ti O O Ti O O Ti O O Ti O O Ti O O Ti O O Ti O O Ti O O Ti O O Ti O O Ti O O Ti O", "substrate_atoms": 80, "positions_from_the_learned_potential_A": [[-4.94, 6.38, 7.37], [-6.58, 4.92, 7.36], [-4.94, 7.16, 9.46], [-6.58, 8.62, 9.46], [-6.57, 6.34, 12.68], [-4.93, 4.87, 12.68], [-6.57, 7.11, 14.79], [-8.22, 4.1, 14.79], [-4.93, 6.34, 18.01], [-6.57, 4.87, 18.01], [-4.93, 7.11, 20.12], [-6.57, 8.58, 20.12], [-6.57, 6.34, 23.34], [-4.93, 4.87, 23.34], [-6.57, 7.11, 25.45], [-8.22, 4.1, 25.45], [-4.92, 6.29, 28.66], [-6.56, 4.82, 28.65], [-4.89, 7.04, 30.77], [-6.56, 8.5, 30.81], [-1.65, 6.38, 7.37], [-3.3, 4.92, 7.36], [-4.94, 2.67, 9.46], [-6.58, 4.14, 9.46], [-3.29, 6.34, 12.68], [-1.64, 4.87, 12.68], [-3.29, 7.11, 14.79], [-4.93, 4.1, 14.79], [-1.64, 6.34, 18.01], [-3.29, 4.87, 18.01], [-4.93, 2.63, 20.12], [-6.57, 4.1, 20.12], [-3.29, 6.34, 23.34], [-1.64, 4.87, 23.34], [-3.29, 7.11, 25.45], [-4.93, 4.1, 25.45], [-1.62, 6.28, 28.65], [-3.27, 4.82, 28.61], [-4.9, 2.58, 30.74], [-6.55, 4.05, 30.73], [-8.23, 6.38, 7.37], [-0.01, 0.44, 7.36], [1.64, 2.67, 9.46], [-0.01, 4.14, 9.46], [0.0, 1.85, 12.68], [-8.22, 4.87, 12.68], [-0.0, 2.63, 14.79], [1.64, 4.1, 14.79], [-8.22, 6.34, 18.01], [-0.0, 0.39, 18.01], [1.64, 2.63, 20.12], [-0.0, 4.1, 20.12], [0.0, 1.85, 23.34], [-8.22, 4.87, 23.34], [-0.0, 2.63, 25.45], [1.64, 4.1, 25.45], [-8.22, 6.27, 28.68], [0.02, 0.29, 28.7], [1.64, 2.55, 30.78], [-0.01, 4.01, 30.73], [-1.65, 1.89, 7.37], [-0.01, 4.92, 7.36], [-1.65, 2.67, 9.46], [-3.3, 4.14, 9.46], [-3.29, 1.85, 12.68], [1.64, 4.87, 12.68], [-3.29, 2.63, 14.79], [-1.64, 4.1, 14.79], [-1.64, 1.85, 18.01], [0.0, 4.87, 18.01], [-1.64, 2.63, 20.12], [-3.29, 4.1, 20.12], [-3.29, 1.85, 23.34], [1.64, 4.87, 23.34], [-3.29, 2.63, 25.45], [-1.64, 4.1, 25.45], [-1.62, 1.75, 28.62], [0.01, 4.8, 28.64], [-1.65, 2.55, 30.7], [-3.25, 4.04, 30.7], [0.06, 0.3, 53.12], [-8.44, 5.65, 52.26], [0.78, 2.99, 52.5], [-6.8, 6.83, 51.75], [2.34, 4.1, 51.72], [-9.24, 5.1, 50.76], [2.03, 3.9, 49.68], [0.23, 0.35, 48.87], [-0.49, 2.11, 48.7], [-8.04, 5.98, 48.26], [1.07, 3.24, 48.08], [2.62, 4.23, 47.33], [0.8, 3.05, 46.18], [2.35, 4.04, 45.43], [-1.68, 1.3, 45.25], [-9.24, 5.16, 44.76], [-0.13, 2.42, 44.58], [1.43, 3.41, 43.84], [-0.4, 2.23, 42.68], [1.15, 3.22, 41.93], [-7.26, 6.46, 41.75], [2.71, 4.35, 41.26], [-1.32, 1.6, 41.08], [0.23, 2.6, 40.34], [-1.59, 1.42, 39.18], [-0.05, 2.41, 38.43], [-8.48, 5.63, 38.25], [1.52, 3.53, 37.82], [-6.88, 6.78, 37.66], [-1.01, 1.74, 36.83], [-7.27, 6.52, 35.75], [-1.29, 1.56, 34.83], [0.18, 0.33, 34.77], [0.26, 2.66, 34.01], [-8.05, 5.98, 34.23], [-6.67, 6.86, 33.4], [-2.13, 3.29, 53.12], [-0.77, 4.16, 52.26], [-1.41, 5.98, 52.5], [0.87, 5.33, 51.75], [-3.14, 2.61, 51.72], [-1.57, 3.61, 50.76], [-3.45, 2.4, 49.68], [-1.96, 3.34, 48.87], [-2.68, 5.1, 48.7], [-0.37, 4.49, 48.26], [-1.12, 6.23, 48.08], [-2.85, 2.74, 47.33], [-1.39, 6.04, 46.18], [-3.13, 2.55, 45.43], [-3.88, 4.29, 45.25], [-1.57, 3.67, 44.76], [-2.32, 5.41, 44.58], [-4.05, 1.92, 43.84], [-2.59, 5.22, 42.68], [-1.04, 6.21, 41.93], [0.41, 4.97, 41.75], [-2.76, 2.85, 41.26], [-3.51, 4.59, 41.08], [-1.96, 5.59, 40.34], [-3.78, 4.41, 39.18], [-2.24, 5.4, 38.43], [-0.81, 4.14, 38.25], [-3.96, 2.03, 37.82], [0.79, 5.28, 37.66], [-3.2, 4.73, 36.83], [0.4, 5.03, 35.75], [-3.48, 4.54, 34.83], [-2.02, 3.31, 34.76], [-1.94, 5.65, 34.02], [-0.37, 4.49, 34.24], [1.01, 5.36, 33.42], [-4.32, 6.28, 53.12], [-2.96, 7.15, 52.26], [-6.89, 4.49, 52.5], [-4.61, 3.84, 51.75], [-5.33, 5.6, 51.72], [-3.76, 6.59, 50.76], [-5.64, 5.39, 49.68], [-4.15, 6.33, 48.87], [-4.87, 8.09, 48.7], [-5.85, 2.99, 48.26], [-6.6, 4.73, 48.08], [-5.05, 5.72, 47.33], [-6.87, 4.54, 46.18], [-5.32, 5.54, 45.43], [-6.07, 7.28, 45.25], [-3.76, 6.66, 44.76], [-7.8, 3.92, 44.58], [-6.24, 4.91, 43.84], [-8.07, 3.73, 42.68], [-6.52, 4.72, 41.93], [-5.07, 3.47, 41.75], [-4.96, 5.84, 41.26], [-5.71, 7.58, 41.08], [-7.44, 4.09, 40.34], [-5.98, 7.4, 39.18], [-7.72, 3.9, 38.43], [-3.0, 7.13, 38.24], [-6.15, 5.02, 37.82], [-4.69, 3.79, 37.66], [-5.39, 7.72, 36.83], [-5.07, 3.53, 35.76], [-5.67, 7.54, 34.83], [-4.21, 6.3, 34.78], [-7.42, 4.15, 34.01], [-5.86, 2.98, 34.26], [-4.51, 3.87, 33.41]], "relaxed_positions_A": [[-4.94, 6.38, 7.37], [-6.58, 4.92, 7.36], [-4.94, 7.16, 9.46], [-6.58, 8.62, 9.46], [-6.57, 6.34, 12.68], [-4.93, 4.87, 12.68], [-6.57, 7.11, 14.79], [-8.22, 4.1, 14.79], [-4.93, 6.34, 18.01], [-6.57, 4.87, 18.01], [-4.93, 7.11, 20.12], [-6.57, 8.58, 20.12], [-6.57, 6.34, 23.34], [-4.93, 4.87, 23.34], [-6.57, 7.11, 25.45], [-8.22, 4.1, 25.45], [-4.93, 6.29, 28.64], [-6.58, 4.82, 28.63], [-4.91, 7.03, 30.77], [-6.58, 8.49, 30.81], [-1.65, 6.38, 7.37], [-3.3, 4.92, 7.36], [-4.94, 2.67, 9.46], [-6.58, 4.14, 9.46], [-3.29, 6.34, 12.68], [-1.64, 4.87, 12.68], [-3.29, 7.11, 14.79], [-4.93, 4.1, 14.79], [-1.64, 6.34, 18.01], [-3.29, 4.87, 18.01], [-4.93, 2.63, 20.12], [-6.57, 4.1, 20.12], [-3.29, 6.34, 23.34], [-1.64, 4.87, 23.34], [-3.29, 7.11, 25.45], [-4.93, 4.1, 25.45], [-1.64, 6.28, 28.62], [-3.29, 4.8, 28.61], [-4.93, 2.57, 30.73], [-6.58, 4.04, 30.73], [-8.23, 6.38, 7.37], [-0.01, 0.44, 7.36], [1.64, 2.67, 9.46], [-0.01, 4.14, 9.46], [0.0, 1.85, 12.68], [-8.22, 4.87, 12.68], [0.0, 2.63, 14.79], [1.64, 4.1, 14.79], [-8.22, 6.34, 18.01], [0.0, 0.39, 18.01], [1.64, 2.63, 20.12], [0.0, 4.1, 20.12], [0.0, 1.85, 23.34], [-8.22, 4.87, 23.34], [0.0, 2.63, 25.45], [1.64, 4.1, 25.45], [-8.24, 6.27, 28.66], [0.0, 0.27, 28.69], [1.62, 2.54, 30.78], [-0.04, 4.0, 30.76], [-1.65, 1.89, 7.37], [-0.01, 4.92, 7.36], [-1.65, 2.67, 9.46], [-3.3, 4.14, 9.46], [-3.29, 1.85, 12.68], [1.64, 4.87, 12.68], [-3.29, 2.63, 14.79], [-1.64, 4.1, 14.79], [-1.64, 1.85, 18.01], [0.0, 4.87, 18.01], [-1.64, 2.63, 20.12], [-3.29, 4.1, 20.12], [-3.29, 1.85, 23.34], [1.64, 4.87, 23.34], [-3.29, 2.63, 25.45], [-1.64, 4.1, 25.45], [-1.64, 1.74, 28.62], [-0.02, 4.78, 28.65], [-1.67, 2.53, 30.72], [-3.27, 4.03, 30.72], [0.06, 0.29, 53.15], [-8.44, 5.65, 52.3], [0.78, 2.99, 52.53], [-6.8, 6.82, 51.78], [2.33, 4.1, 51.75], [-9.24, 5.09, 50.8], [2.03, 3.89, 49.72], [0.23, 0.35, 48.9], [-0.5, 2.11, 48.73], [-8.04, 5.97, 48.3], [1.07, 3.23, 48.11], [2.62, 4.22, 47.37], [0.8, 3.04, 46.21], [2.35, 4.04, 45.46], [-1.69, 1.29, 45.28], [-9.24, 5.16, 44.8], [-0.13, 2.42, 44.62], [1.42, 3.41, 43.87], [-0.4, 2.23, 42.71], [1.15, 3.22, 41.96], [-7.27, 6.46, 41.78], [2.71, 4.34, 41.3], [-1.33, 1.6, 41.12], [0.23, 2.59, 40.37], [-1.6, 1.41, 39.21], [-0.05, 2.4, 38.47], [-8.48, 5.63, 38.29], [1.51, 3.52, 37.83], [-6.88, 6.77, 37.67], [-1.0, 1.75, 36.86], [-7.26, 6.52, 35.77], [-1.26, 1.58, 34.86], [0.2, 0.34, 34.81], [0.28, 2.67, 34.04], [-8.02, 5.99, 34.24], [-6.64, 6.87, 33.44], [-2.14, 3.28, 53.15], [-0.77, 4.15, 52.3], [-1.41, 5.98, 52.53], [0.87, 5.33, 51.78], [-3.15, 2.6, 51.75], [-1.57, 3.6, 50.8], [-3.45, 2.4, 49.72], [-1.96, 3.34, 48.9], [-2.69, 5.1, 48.73], [-0.37, 4.48, 48.3], [-1.12, 6.22, 48.11], [-2.86, 2.73, 47.37], [-1.39, 6.03, 46.21], [-3.13, 2.54, 45.46], [-3.88, 4.28, 45.28], [-1.57, 3.66, 44.8], [-2.32, 5.4, 44.62], [-4.06, 1.91, 43.87], [-2.59, 5.22, 42.71], [-1.04, 6.21, 41.96], [0.4, 4.96, 41.78], [-2.77, 2.85, 41.3], [-3.52, 4.59, 41.12], [-1.97, 5.58, 40.37], [-3.79, 4.4, 39.21], [-2.24, 5.39, 38.47], [-0.81, 4.14, 38.29], [-3.97, 2.03, 37.84], [0.79, 5.28, 37.67], [-3.19, 4.73, 36.86], [0.41, 5.03, 35.77], [-3.46, 4.56, 34.86], [-2.0, 3.33, 34.79], [-1.92, 5.66, 34.05], [-0.35, 4.5, 34.24], [1.03, 5.38, 33.44], [-4.33, 6.27, 53.15], [-2.97, 7.14, 52.3], [-6.89, 4.48, 52.53], [-4.61, 3.83, 51.78], [-5.34, 5.59, 51.75], [-3.76, 6.59, 50.8], [-5.64, 5.39, 49.72], [-4.16, 6.33, 48.9], [-4.88, 8.09, 48.73], [-5.85, 2.99, 48.3], [-6.6, 4.73, 48.11], [-5.05, 5.72, 47.37], [-6.87, 4.54, 46.21], [-5.32, 5.53, 45.46], [-6.07, 7.27, 45.28], [-3.76, 6.65, 44.8], [-7.8, 3.91, 44.62], [-6.25, 4.9, 43.87], [-8.07, 3.72, 42.71], [-6.52, 4.71, 41.96], [-5.08, 3.47, 41.78], [-4.96, 5.84, 41.3], [-5.71, 7.58, 41.12], [-7.44, 4.09, 40.37], [-5.98, 7.39, 39.21], [-7.72, 3.9, 38.47], [-3.0, 7.13, 38.29], [-6.16, 5.02, 37.84], [-4.69, 3.78, 37.68], [-5.39, 7.72, 36.87], [-5.07, 3.53, 35.78], [-5.65, 7.56, 34.86], [-4.19, 6.31, 34.81], [-7.4, 4.16, 34.05], [-5.84, 3.0, 34.26], [-4.47, 3.89, 33.45]], "largest_force_eV_per_A": 0.017}, "notes_on_the_results": {"warnings": ["r²SCAN all but closes P's gap, so its edges are less sure.", "The slab of TiO₂ carries a field, by which its levels are put 0.20 eV lower at the interface than in its middle. The values are less sure for that.", "In r²SCAN's narrower gaps the two crystals' bands overlap, so charge that passes between them may make the offsets too small."]}, "run_times": ["structure search with the learned potential PET-MAD and D3 (188 atoms): 439 s on 16 vCPUs (AMD EPYC).", "r²SCAN+rVV10 potentials and edges of a bulk crystal in our DFT code, 2 runs (4 to 6 atoms): 6 to 7 s each on 16 vCPUs (AMD EPYC, Intel Xeon).", "HSE06 band edges of a bulk crystal in our DFT code, 2 runs (4 to 6 atoms): 7 to 8 s each on 16 vCPUs (AMD EPYC).", "r²SCAN+rVV10 relaxation of a slab in our DFT code, 3 runs (80 to 188 atoms): 71 to 404 s each on 16 vCPUs (AMD EPYC).", "r²SCAN+rVV10 single point of a slab in our DFT code, 3 runs (80 to 188 atoms): 53 to 166 s each on 16 vCPUs (AMD EPYC, Intel Xeon)."]}